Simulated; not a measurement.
{"material": "P4/mmm NbRu(101) on P-3m1 HfS₂(0001)", "family": "metals on semiconductors and insulators", "design": {"substrate": "HfS2", "film": "NbRu", "fit": 1}, "method": "One abrupt interface between two stoichiometric slabs in vacuum, at 0 K, with the film strained to the substrate. Each crystal was relaxed beforehand in r²SCAN+rVV10 in VASP. The learned potential PET-MAD ranked its faces and endings, and with D3 chose the arrangement, and but for a ferromagnet set the film's thinning and inner displacements and each slab's far face, which DFT holds as they are. r²SCAN+rVV10 in our DFT code (PAW, 480 eV, dipole correction) relaxed up to 6 Å on each side of the interface, and the same atoms of each slab alone, for up to three pairs of endings. The values are those of the pair with the highest work of separation less what its two cuts cost in the potential. Band edges are those of the unstrained bulk crystals in HSE06, plus any spin–orbit shift from r²SCAN in VASP, lined up by the atoms' potentials in each slab's middle, and followed to the interface along any field there.", "check_against_measurements": {"summary": "The barriers were compared with published measurements on 249 pairs, whatever face was measured and with a pair's two barriers related by its measured gap, and were 0.45 eV off for electrons and 0.53 for holes (root mean square), with the largest misses on wide gaps. Their differences between two substrates under one metal beat predicting none, though for electrons only narrowly without the gaps of over 5 eV, but those between two metals on one substrate didn't: they were 0.44 eV off against 0.38, though 70% of those measured at 0.2 eV or more had the right sign. The works were compared with those of 62 pairs, mostly from liquid drops on ceramics or glass and then raised by 28% (the median by which the solid metals' calculated surface energies exceed their liquids' measured surface tensions), and were 0.76 J/m² too high on average, most of all on nitrides, SiC and diamond, and their differences were worse than predicting none (1.04 against 0.54 J/m²). The dipole is unchecked. Where two metals' barriers were calculated to differ by 0.65 eV or more, the measured difference was typically a third of that, so a ranking of metals is the calculation's, and may not hold in real contacts. The 25 electron barriers that were calculated at 0.6 eV or less, with 1.5 eV or more for holes, were 0.5 eV too low on average. About a fifth of the library was added after this comparison: most of its magnets, ordered alloys and semimetals, every crystal of over 24 atoms, and those with Pr, Nd or a noble gas. Eleven electron barriers with those metals, seven of them Cr's, were then 0.77 eV off, or 0.43 without Cr on BN, which was 2.2 eV too low. Three more were stopped unfinished.", "properties": {"electron barrier": {"bar": "missed, with an error in a change of substrate of 0.63 eV, against a bar of 0.40 and 1.31 for predicting no change", "least_change_taken_as_resolved": "0.65 eV"}, "hole barrier": {"bar": "missed, with an error in a change of substrate of 0.80 eV, against a bar of 0.40 and 1.71 for predicting no change", "least_change_taken_as_resolved": "0.8 eV"}}, "failed": {"a barrier's change between two metals on one substrate": "an error of 0.44 eV, against a bar of 0.40 and 0.38 for predicting no change", "work of separation": "an error in a change of 1.04 J/m², against a bar of 0.45 and 0.54 for predicting no change"}}, "known_limit": "Against measurements of liquid metals on crystals with a gap, this method's works of separation did worse than predicting no change. They are those of ideal, clean faces, and can be many times the measured ones, above all on diamond, SiC and nitrides.", "warnings": ["Nothing tests whether the two crystals would react, or whether this interface could be grown. Other faces, endings or oxygen contents can give very different values."], "caution": "Some of these results are doubtful; see the notes after them.", "substrate": {"formula": "HfS2", "space_group": "P-3m1", "lattice_lengths_A": [3.63, 3.63, 5.885], "face": "(0001)", "cells_in_the_ending": 1, "outer_planes_before_relaxing": "S, Hf at 1.4 Å, S at 2.9 Å", "hse06_gap_eV": 1.85, "spin_orbit_coupling_included": true, "bare_ionisation_energy_eV": 6.81, "bare_electron_affinity_eV": 4.96}, "film": {"formula": "NbRu", "space_group": "P4/mmm", "lattice_lengths_A": [3.039, 3.039, 3.399], "face": "(101)", "cells_in_the_ending": 1, "outer_planes_before_relaxing": "NbRu, NbRu at 2.3 Å", "bare_work_function_eV": 4.47}, "fit": "4 cells of NbRu(101) on 5 of HfS₂(0001), with [010] along [1-100], in 57.1 Å² and 108 atoms; the film is strained by +3.5% and −0.5% in the plane and −1.9% along its normal", "values": {"electron_barrier_eV": 0.21, "hole_barrier_eV": 1.63, "work_of_separation_J_per_m2": 1.66, "shortest_distance_across_A": 2.34, "interface_dipole_eV": -0.71}, "standard_errors": {"electron_barrier_eV": 0.2, "hole_barrier_eV": 0.2}, "definitions": {"electron_barrier_eV": "The substrate's conduction edge less the Fermi level.", "hole_barrier_eV": "The Fermi level less the substrate's valence edge.", "work_of_separation_J_per_m2": "The energy to part the interface into two relaxed slabs, with the film still strained.", "shortest_distance_across_A": "The shortest distance between an atom of the substrate and one of the film.", "interface_dipole_eV": "How far joining raises the film's levels against the substrate's, from where a common vacuum level puts them.", "standard_errors": "Rough allowances for tied endings, a field in a slab or charge in r²SCAN's bands. They aren't statistical, and leave out the method's own error."}, "search": ["the learned potential PET-MAD, with D3's dispersion, relaxed 32 placings, and has a work of separation of 2.05 J/m² for this one", "HfS₂ ends, before relaxing and in one cell of its face, in S, Hf at 1.4 Å, S at 2.9 Å", "NbRu ends, before relaxing and in one cell of its face, in NbRu, NbRu at 2.3 Å"], "other_endings": [], "bonding": "shortest distance across 2.34 Å (Ru–S, the film's atom first); contacts within 1.17 times their covalent radii and 0.7 Å of both atoms' shortest: Ru–S 7.0 per nm² at 2.34–2.45 Å, Nb–S 17.5 per nm² at 2.47–2.93 Å", "structure": {"cell_A": [[0.0, 6.287, 0.0], [-9.075, -3.144, 0.0], [0.0, 0.0, 48.0]], "symbols": "S Hf S S Hf S S Hf S S Hf S S Hf S S Hf S S Hf S S Hf S S Hf S S Hf S S Hf S S Hf S S Hf S S Hf S S Hf S S Hf S S Hf S S Hf S S Hf S S Hf S Nb Ru Nb Ru Nb Ru Nb Ru Nb Ru Nb Ru Nb Ru Nb Ru Nb Ru Nb Ru Nb Ru Nb Ru Nb Ru Nb Ru Nb Ru Nb Ru Nb Ru Nb Ru Nb Ru Nb Ru Nb Ru Nb Ru Nb Ru Nb Ru", "substrate_atoms": 60, "positions_from_the_learned_potential_A": [[-5.45, 1.04, 7.19], [-7.27, -0.01, 8.62], [-7.26, 2.09, 10.06], [-5.44, 1.05, 13.07], [-7.26, 0.0, 14.5], [-7.26, 2.1, 15.94], [-5.44, 1.05, 18.95], [-7.26, 0.0, 20.39], [-7.26, 2.1, 21.83], [-5.57, 1.02, 24.77], [-7.28, -0.01, 26.41], [-7.09, 2.13, 27.83], [-1.82, 1.04, 7.19], [-3.64, -0.01, 8.62], [-3.63, 2.09, 10.06], [-1.81, 1.05, 13.07], [-3.63, 0.0, 14.5], [-3.63, 2.1, 15.94], [-1.81, 1.05, 18.95], [-3.63, 0.0, 20.39], [-3.63, 2.1, 21.83], [-1.68, 1.02, 24.76], [-3.63, 0.05, 26.0], [-3.62, 2.07, 27.49], [-3.63, 4.18, 7.19], [-5.45, 3.13, 8.62], [-5.45, -1.06, 10.06], [-3.63, 4.19, 13.07], [-5.44, 3.14, 14.5], [-5.44, -1.05, 15.94], [-3.63, 4.19, 18.95], [-5.44, 3.14, 20.39], [-5.44, -1.05, 21.83], [-3.63, 4.18, 24.66], [-5.44, 3.15, 26.07], [-5.25, -1.06, 27.68], [-7.26, -2.1, 7.19], [-0.01, 6.27, 8.62], [-0.0, 2.09, 10.06], [-7.26, -2.1, 13.07], [0.0, 0.0, 14.5], [-0.0, 2.1, 15.94], [-7.26, -2.1, 18.95], [0.0, 0.0, 20.39], [-0.0, 2.1, 21.83], [-7.34, -2.06, 24.89], [-9.04, 3.13, 26.41], [-0.17, 2.13, 27.83], [-0.0, 4.18, 7.19], [-1.82, 3.13, 8.62], [-1.82, 5.23, 10.06], [-0.0, 4.19, 13.07], [-1.81, 3.14, 14.5], [-1.81, 5.24, 15.94], [-0.0, 4.19, 18.95], [-1.81, 3.14, 20.39], [-1.81, 5.24, 21.83], [-8.98, 1.08, 24.89], [-1.81, 3.16, 26.05], [-2.0, 5.23, 27.67], [-1.31, 0.56, 40.81], [-3.56, -1.02, 40.61], [-3.58, 0.56, 38.57], [-1.3, 5.27, 38.61], [-1.35, 0.55, 36.34], [-3.61, -1.02, 36.34], [-3.63, 0.53, 34.16], [-1.36, 5.27, 34.13], [-1.38, 0.56, 31.92], [-3.63, -1.03, 31.85], [-3.63, 0.39, 29.34], [-1.24, 5.29, 29.93], [-5.84, 3.7, 40.81], [-8.1, 2.13, 40.61], [-8.11, -2.59, 38.57], [-5.84, 2.13, 38.61], [-5.88, 3.7, 36.34], [-8.15, 2.13, 36.34], [-8.17, -2.59, 34.18], [-5.88, 2.13, 34.11], [-5.9, 3.72, 31.92], [-8.16, 2.13, 31.94], [-8.19, -2.62, 29.53], [-5.87, 2.14, 29.99], [-1.31, 3.7, 40.81], [-3.56, 2.13, 40.61], [-3.58, 3.7, 38.57], [-1.3, 2.13, 38.61], [-1.35, 3.7, 36.34], [-3.61, 2.13, 36.34], [-3.63, 3.7, 34.15], [-1.37, 2.13, 34.11], [-1.37, 3.72, 31.92], [-3.63, 2.13, 31.87], [-3.64, 3.53, 29.47], [-1.39, 2.14, 29.99], [-5.84, 0.56, 40.81], [-8.1, -1.02, 40.61], [-8.11, 0.56, 38.57], [-5.84, -1.02, 38.61], [-5.88, 0.55, 36.34], [-8.15, -1.02, 36.34], [-8.16, 0.55, 34.18], [-5.9, -1.02, 34.13], [-5.88, 0.56, 31.93], [-8.17, -1.01, 31.94], [-8.15, 0.52, 29.53], [-6.01, -1.0, 29.93]], "relaxed_positions_A": [[-5.45, 1.04, 7.19], [-7.27, -0.01, 8.62], [-7.26, 2.09, 10.06], [-5.44, 1.05, 13.07], [-7.26, 0.0, 14.5], [-7.26, 2.1, 15.94], [-5.44, 1.05, 18.95], [-7.26, 0.0, 20.39], [-7.26, 2.1, 21.83], [-5.61, 1.0, 24.8], [-7.36, -0.0, 26.47], [-7.06, 2.13, 27.88], [-1.82, 1.04, 7.19], [-3.64, -0.01, 8.62], [-3.63, 2.09, 10.06], [-1.81, 1.05, 13.07], [-3.63, 0.0, 14.5], [-3.63, 2.1, 15.94], [-1.81, 1.05, 18.95], [-3.63, 0.0, 20.39], [-3.63, 2.1, 21.83], [-1.69, 0.99, 24.79], [-3.66, 0.05, 26.01], [-3.64, 2.06, 27.49], [-3.63, 4.18, 7.19], [-5.45, 3.13, 8.62], [-5.45, -1.06, 10.06], [-3.63, 4.19, 13.07], [-5.44, 3.14, 14.5], [-5.44, -1.05, 15.94], [-3.63, 4.19, 18.95], [-5.44, 3.14, 20.39], [-5.44, -1.05, 21.83], [-3.64, 4.18, 24.73], [-5.49, 3.13, 26.11], [-5.26, -1.06, 27.73], [-7.26, -2.1, 7.19], [-0.01, 6.27, 8.62], [-0.0, 2.09, 10.06], [-7.26, -2.1, 13.07], [0.0, 0.0, 14.5], [0.0, 2.1, 15.94], [-7.26, -2.1, 18.95], [0.0, 0.0, 20.39], [0.0, 2.1, 21.83], [-7.34, -2.05, 24.93], [-9.02, 3.15, 26.46], [-0.24, 2.13, 27.87], [-0.0, 4.18, 7.19], [-1.82, 3.13, 8.62], [-1.82, 5.23, 10.06], [0.0, 4.19, 13.07], [-1.81, 3.14, 14.5], [-1.81, 5.24, 15.94], [0.0, 4.19, 18.95], [-1.81, 3.14, 20.39], [-1.81, 5.24, 21.83], [-9.03, 1.1, 24.93], [-1.79, 3.11, 26.11], [-2.04, 5.22, 27.73], [-0.69, 0.59, 40.86], [-2.94, -0.99, 40.65], [-2.96, 0.59, 38.61], [-0.68, 5.3, 38.66], [-0.73, 0.58, 36.39], [-3.0, -0.99, 36.39], [-3.59, 0.58, 34.26], [-1.33, 5.3, 34.05], [-1.41, 0.58, 31.97], [-3.66, -1.0, 31.84], [-3.65, 0.59, 29.53], [-1.21, 5.31, 29.91], [-5.23, 3.73, 40.86], [-7.48, 2.16, 40.65], [-7.5, -2.56, 38.61], [-5.22, 2.16, 38.66], [-5.27, 3.73, 36.39], [-7.54, 2.15, 36.39], [-8.13, -2.55, 34.27], [-5.86, 2.16, 34.04], [-5.92, 3.73, 31.97], [-8.19, 2.16, 31.92], [-8.19, -2.55, 29.58], [-5.81, 2.17, 29.99], [-0.69, 3.73, 40.86], [-2.94, 2.16, 40.65], [-2.96, 3.73, 38.61], [-0.68, 2.16, 38.66], [-0.73, 3.73, 36.39], [-3.0, 2.15, 36.39], [-3.59, 3.73, 34.26], [-1.33, 2.15, 34.04], [-1.41, 3.73, 31.97], [-3.67, 2.15, 31.89], [-3.65, 3.61, 29.42], [-1.47, 2.17, 29.99], [-5.23, 0.59, 40.86], [-7.48, -0.99, 40.65], [-7.5, 0.59, 38.61], [-5.22, -0.99, 38.66], [-5.27, 0.58, 36.39], [-7.54, -0.99, 36.39], [-8.13, 0.59, 34.27], [-5.85, -0.99, 34.05], [-5.93, 0.58, 31.96], [-8.2, -0.98, 31.92], [-8.19, 0.59, 29.58], [-6.08, -0.98, 29.91]], "largest_force_eV_per_A": 0.058}, "notes_on_the_results": {"warnings": ["The Fermi level has reached r²SCAN's own conduction band, whose carriers hold it back, so the barriers are less sure. The edges are read just behind the relaxed atoms."]}, "run_times": ["structure search with the learned potential PET-MAD and D3 (108 atoms): 116 s on 16 vCPUs (AMD EPYC).", "r²SCAN+rVV10 potentials and edges of a bulk crystal in our DFT code (3 atoms): 5 s on 16 vCPUs (AMD EPYC).", "HSE06 band edges of a bulk crystal in our DFT code (3 atoms): 8 s on 16 vCPUs (AMD EPYC).", "r²SCAN+rVV10 relaxation of a slab in our DFT code, 3 runs (48 to 108 atoms): 33 to 815 s each on 16 vCPUs (AMD EPYC, Intel Xeon).", "r²SCAN+rVV10 single point of a slab in our DFT code, 3 runs (48 to 108 atoms): 62 to 327 s each on 16 vCPUs (AMD EPYC)."]}